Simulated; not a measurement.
{"material": "P-42₁c Pd₄Se(100) on P4₁2₁2 MgAs₄(101)", "family": "metals on semiconductors and insulators", "design": {"substrate": "MgAs4", "film": "Pd4Se", "fit": 1}, "method": "One abrupt interface between two stoichiometric slabs in vacuum, at 0 K, with the film strained to the substrate. Indices are on the axes of each space group's standard setting. Each crystal was relaxed beforehand in r²SCAN+rVV10 in VASP. The learned potential PET-MAD ranked its faces and endings, and with D3 chose the arrangement, and but for magnetic metals and some other magnets set the film's thinning and inner displacements and each slab's far face, which DFT holds as they are. r²SCAN+rVV10 in our DFT code (PAW, 480 eV, dipole correction) relaxed up to 6 Å on each side of the interface, and the same atoms of each slab alone, for up to three pairs of endings. The values are those of the pair with the highest work of separation less the cost of its two cuts, which is the potential's less what the bare slabs gain in DFT. Band edges are those of the unstrained bulk crystals in HSE06, plus any spin–orbit shift from r²SCAN in VASP, lined up by the atoms' potentials in each slab's middle, and followed to the interface along any field there.", "check_against_measurements": {"summary": "The barriers were compared with published measurements on 249 pairs, whatever face was measured and with a pair's two barriers related by its measured gap, and were 0.45 eV off for electrons and 0.53 for holes (root mean square), with the largest misses on wide gaps. Their differences between two substrates under one metal beat predicting none, though for electrons only narrowly without the gaps of over 5 eV, but those between two metals on one substrate didn't: they were 0.44 eV off against 0.38, though 70% of those measured at 0.2 eV or more had the right sign. The works were compared with those of 62 pairs, mostly from liquid drops on ceramics or glass and then raised by 28% (the median by which the solid metals' calculated surface energies exceed their liquids' measured surface tensions), and were 0.76 J/m² too high on average, most of all on nitrides, SiC and diamond, and their differences were worse than predicting none (1.04 against 0.54 J/m²). The dipole is unchecked. Where two metals' barriers were calculated to differ by 0.65 eV or more, the measured difference was typically a third of that, so a ranking of metals is the calculation's, and may not hold in real contacts. The 25 electron barriers that were calculated at 0.6 eV or less, with 1.5 eV or more for holes, were 0.5 eV too low on average. About a fifth of the library was added after this comparison: most of its magnets, ordered alloys and semimetals, every crystal of over 24 atoms, and those with Pr, Nd or a noble gas. Eleven electron barriers with those metals, seven of them Cr's, were then 0.77 eV off, or 0.43 without Cr on BN, which was 2.2 eV too low. Three more were stopped unfinished.", "properties": {"electron barrier": {"bar": "missed, with an error in a change of substrate of 0.63 eV, against a bar of 0.40 and 1.31 for predicting no change", "least_change_taken_as_resolved": "0.65 eV"}, "hole barrier": {"bar": "missed, with an error in a change of substrate of 0.80 eV, against a bar of 0.40 and 1.71 for predicting no change", "least_change_taken_as_resolved": "0.8 eV"}}, "failed": {"a barrier's change between two metals on one substrate": "an error of 0.44 eV, against a bar of 0.40 and 0.38 for predicting no change", "work of separation": "an error in a change of 1.04 J/m², against a bar of 0.45 and 0.54 for predicting no change"}}, "known_limit": "Against measurements of liquid metals on crystals with a gap, this method's works of separation did worse than predicting no change. They are those of ideal, clean faces, and can be many times the measured ones, above all on diamond, SiC and nitrides.", "warnings": ["Nothing tests how far the two crystals would react in time, or whether this interface could be grown. Other faces, endings or oxygen contents can give very different values."], "caution": "Some of these results are doubtful; see the notes after them.", "substrate": {"formula": "MgAs4", "space_group": "P4_12_12", "lattice_lengths_A": [5.401, 5.401, 15.846], "face": "(101)", "cells_in_the_ending": 1, "outer_planes_before_relaxing": "As, Mg at 0.9 Å, MgAs at 1.3 Å, As₂ at 1.7 Å (the cut goes through a plane of MgAs₂, and leaves it partly filled, with As)", "on_the_relaxed_bare_face": "each element's outermost atom lies at a depth of 0.0 Å for As and 0.8 Å for Mg", "hse06_gap_eV": 1.4, "r2scan_rvv10_gap_without_spin_orbit_coupling_eV": 1.08, "spin_orbit_coupling_included": true, "bare_ionisation_energy_eV": 4.84, "bare_electron_affinity_eV": 3.44}, "film": {"formula": "Pd4Se", "space_group": "P-42_1c", "lattice_lengths_A": [5.255, 5.255, 5.677], "face": "(100)", "cells_in_the_ending": 1, "outer_planes_before_relaxing": "Pd, Pd₂ at 0.6 Å, Pd at 1.3 Å, Se at 2.0 Å", "on_the_relaxed_bare_face": "each element's outermost atom lies at a depth of 0.0 Å for Pd and 1.6 Å for Se", "note": "The lattice lengths are the unstrained crystal's, and the bare levels the strained film's.", "bare_work_function_eV": 4.86}, "fit": "3 cells of Pd₄Se(100) on 1 of MgAs₄(101), with [010] along [010], in 90.4 Å² and 175 atoms; the film is strained by +2.8% and −1.7% in the plane and −0.3% along its normal", "values": {"electron_barrier_eV": 0.72, "hole_barrier_eV": 0.68, "work_of_separation_J_per_m2": 2.51, "shortest_distance_across_A": 2.37, "interface_dipole_eV": 0.7}, "standard_errors": {"work_of_separation_J_per_m2": 0.01, "electron_barrier_eV": 0.03, "hole_barrier_eV": 0.03, "interface_dipole_eV": 0.07}, "definitions": {"electron_barrier_eV": "The substrate's conduction edge less the Fermi level.", "hole_barrier_eV": "The Fermi level less the substrate's valence edge.", "work_of_separation_J_per_m2": "The energy to part the interface into two relaxed slabs, with the film still strained.", "shortest_distance_across_A": "The shortest distance between an atom of the substrate and one of the film.", "interface_dipole_eV": "How far joining raises the film's levels against the substrate's, from where a common vacuum level puts them.", "standard_errors": "Rough allowances for tied endings, a field in a slab, charge in r²SCAN's bands or a semimetal's gap on the k-mesh. They aren't statistical, and leave out the method's own error."}, "search": ["the learned potential PET-MAD, with D3's dispersion, relaxed 120 placings of 6 pairs of endings, and has a work of separation of 2.53 J/m² for this one", "MgAs₄ ends, before relaxing and in one cell of its face, in As, Mg at 0.9 Å, MgAs at 1.3 Å, As₂ at 1.7 Å (the cut goes through a plane of MgAs₂, and leaves it partly filled, with As)", "Pd₄Se ends, before relaxing and in one cell of its face, in Pd, Pd₂ at 0.6 Å, Pd at 1.3 Å, Se at 2.0 Å"], "other_endings": ["in the same DFT with MgAs₄ ending in Mg, As₂ at 1.0 Å, MgAs₂ at 1.4 Å, As₂ at 2.3 Å, which ranks 0.00 J/m² behind: electron barrier 0.66 eV, hole barrier 0.74 eV, dipole +0.56 eV and work of separation 2.48 J/m², with a bare ionisation energy of 5.04 eV for MgAs₄ and Pd–As nearest across (its joined cell's furthest atom, of Mg, moved 1.42 Å; less sure, for a rearranged joined cell)", "in the same DFT with MgAs₄ ending in Mg, As at 0.4 Å, Mg at 1.3 Å, As at 1.6 Å (the cut goes through a plane of MgAs₂, and leaves it partly filled, with As), which ranks 0.09 J/m² behind: electron barrier 0.84 eV, hole barrier 0.56 eV, dipole +0.24 eV and work of separation 2.36 J/m², with a bare ionisation energy of 5.18 eV for MgAs₄ and Pd–As nearest across (its joined cell's furthest atom, of As, moved 2.83 Å; less sure, for a field in a slab, states deep in a bare slab's gap and a rearranged joined cell)", "another pair of endings ties with the first, in this ranking or in the potential's alone, so its values could have come first"], "bonding": "shortest distance across 2.37 Å (Pd–As, the film's atom first); contacts within 1.17 times their covalent radii and 0.7 Å of both atoms' shortest: Pd–As 22.1 per nm² at 2.37–2.95 Å, Pd–Mg 11.1 per nm² at 2.58–2.97 Å", "structure": {"cell_A": [[5.401, 0.0, 0.0], [0.0, 16.741, 0.0], [0.0, 0.0, 51.2]], "symbols": "As Mg As Mg As As As As As As As As As As As As Mg As As Mg Mg As As Mg As As As As As As As As As As As As Mg As As Mg Mg As As Mg As As As As As As As As As As As As Mg As As Mg Mg As As Mg As As As As As As As As As As As As Mg As As Mg Mg As As Mg As As As As As As As As As As As As Mg As Mg As Se Pd Pd Pd Pd Se Pd Pd Pd Pd Se Pd Pd Pd Pd Se Pd Pd Pd Pd Se Pd Pd Pd Pd Se Pd Pd Pd Pd Se Pd Pd Pd Pd Se Pd Pd Pd Pd Se Pd Pd Pd Pd Se Pd Pd Pd Pd Se Pd Pd Pd Pd Se Pd Pd Pd Pd Se Pd Pd Pd Pd Se Pd Pd Pd Pd Se Pd Pd Pd Pd", "substrate_atoms": 100, "positions_from_the_learned_potential_A": [[3.87, 11.19, 6.58], [3.46, 13.55, 7.44], [1.8, 9.97, 7.17], [1.84, 5.09, 8.23], [4.97, 15.62, 7.64], [3.46, 7.03, 7.53], [3.13, 0.37, 8.25], [0.05, 11.12, 8.52], [1.46, 13.09, 9.07], [2.59, 8.68, 9.09], [5.03, 6.16, 9.14], [4.63, 2.12, 9.01], [2.72, 3.31, 9.8], [0.23, 15.0, 9.89], [0.66, 7.94, 10.42], [2.19, 16.36, 10.42], [4.37, 10.05, 10.78], [3.65, 5.22, 10.97], [2.76, 12.34, 11.01], [0.92, 1.87, 11.18], [3.71, 14.77, 11.99], [0.12, 4.32, 12.14], [0.95, 11.47, 12.37], [1.63, 6.55, 12.54], [4.86, 0.36, 12.8], [3.24, 8.73, 12.8], [3.06, 1.87, 13.41], [5.28, 13.22, 13.68], [1.75, 14.67, 14.13], [2.34, 10.5, 14.18], [5.04, 7.9, 14.21], [4.45, 3.73, 14.25], [2.58, 5.19, 14.7], [0.36, 16.54, 14.97], [0.54, 9.68, 15.59], [2.16, 1.31, 15.59], [4.33, 11.86, 15.84], [3.65, 6.94, 16.01], [2.82, 14.09, 16.24], [1.07, 3.67, 16.38], [3.77, 16.48, 17.12], [0.12, 6.06, 17.26], [0.95, 13.21, 17.49], [1.63, 8.29, 17.65], [4.86, 2.1, 17.91], [3.24, 10.47, 17.91], [3.06, 3.61, 18.52], [5.28, 14.96, 18.79], [1.75, 16.42, 19.25], [2.34, 12.24, 19.29], [5.04, 9.65, 19.32], [4.45, 5.48, 19.36], [2.58, 6.93, 19.81], [0.36, 1.54, 20.08], [0.54, 11.42, 20.7], [2.16, 3.05, 20.7], [4.33, 13.6, 20.95], [3.65, 8.68, 21.12], [2.82, 15.83, 21.35], [1.07, 5.41, 21.49], [3.77, 1.48, 22.23], [0.12, 7.81, 22.37], [0.95, 14.95, 22.6], [1.63, 10.03, 22.77], [4.86, 3.84, 23.02], [3.24, 12.21, 23.02], [3.06, 5.36, 23.63], [5.28, 16.7, 23.91], [1.75, 1.42, 24.36], [2.34, 13.99, 24.4], [5.04, 11.39, 24.43], [4.45, 7.22, 24.47], [2.58, 8.68, 24.92], [0.36, 3.28, 25.2], [0.54, 13.16, 25.81], [2.16, 4.79, 25.81], [4.33, 15.34, 26.06], [3.65, 10.43, 26.23], [2.84, 0.83, 26.45], [1.04, 7.12, 26.57], [3.74, 3.24, 27.34], [0.17, 9.54, 27.41], [0.96, 16.68, 27.68], [1.6, 11.77, 27.9], [4.85, 5.55, 28.13], [3.21, 13.97, 28.09], [3.04, 7.03, 28.58], [5.39, 1.74, 28.99], [1.87, 3.28, 29.56], [2.36, 15.8, 29.48], [5.07, 13.18, 29.4], [4.41, 8.9, 29.41], [2.54, 10.28, 30.15], [0.13, 4.83, 30.48], [0.44, 15.08, 30.82], [2.3, 6.38, 30.88], [3.8, 0.96, 30.94], [3.61, 12.33, 31.21], [5.27, 7.68, 31.56], [0.39, 11.2, 32.35], [3.29, 9.29, 44.62], [4.52, 7.36, 43.79], [5.19, 10.14, 43.37], [2.54, 11.12, 43.18], [1.93, 8.37, 42.81], [0.58, 12.05, 42.02], [4.43, 8.41, 41.29], [3.97, 11.22, 40.76], [1.25, 10.13, 40.59], [1.77, 7.37, 40.07], [3.24, 9.29, 39.38], [4.7, 7.38, 38.71], [5.25, 10.16, 38.17], [2.55, 11.21, 37.96], [2.02, 8.41, 37.43], [0.52, 12.05, 36.77], [4.59, 8.46, 36.11], [4.0, 11.17, 35.6], [1.38, 10.12, 35.34], [0.71, 6.89, 33.94], [2.72, 8.18, 34.56], [3.55, 6.23, 32.97], [4.8, 9.36, 33.52], [2.68, 11.07, 33.15], [2.33, 8.63, 32.02], [3.29, 3.71, 44.62], [4.52, 1.78, 43.79], [5.19, 4.56, 43.37], [2.54, 5.54, 43.18], [1.93, 2.79, 42.81], [0.58, 6.47, 42.02], [4.43, 2.83, 41.29], [3.97, 5.64, 40.76], [1.25, 4.55, 40.59], [1.77, 1.79, 40.07], [3.24, 3.71, 39.38], [4.7, 1.8, 38.71], [5.25, 4.58, 38.17], [2.55, 5.63, 37.96], [2.03, 2.78, 37.4], [0.56, 6.52, 36.82], [4.43, 2.91, 36.0], [3.96, 5.69, 35.6], [1.25, 4.59, 35.48], [1.49, 1.9, 34.45], [3.09, 3.82, 34.09], [4.28, 1.86, 33.32], [0.42, 4.26, 32.88], [3.36, 3.85, 31.45], [1.04, 1.85, 31.46], [3.29, 14.87, 44.62], [4.52, 12.94, 43.79], [5.19, 15.72, 43.37], [2.54, 16.7, 43.18], [1.93, 13.95, 42.81], [0.58, 0.89, 42.02], [4.43, 13.99, 41.29], [3.97, 0.06, 40.76], [1.25, 15.71, 40.59], [1.77, 12.95, 40.07], [3.24, 14.87, 39.38], [4.7, 12.96, 38.71], [5.25, 15.74, 38.17], [2.55, 0.05, 37.96], [1.98, 14.01, 37.47], [0.51, 0.99, 36.71], [4.47, 14.03, 36.13], [3.86, 0.17, 35.52], [1.17, 15.78, 35.37], [1.78, 13.0, 34.91], [3.21, 14.92, 34.23], [4.7, 13.03, 33.48], [5.11, 16.07, 32.92], [2.32, 16.58, 32.77], [1.7, 13.57, 32.2]], "relaxed_positions_A": [[3.87, 11.19, 6.58], [3.46, 13.55, 7.44], [1.8, 9.97, 7.17], [1.84, 5.09, 8.23], [4.97, 15.62, 7.64], [3.46, 7.03, 7.53], [3.13, 0.37, 8.25], [0.05, 11.12, 8.52], [1.46, 13.09, 9.07], [2.59, 8.68, 9.09], [5.03, 6.16, 9.14], [4.63, 2.12, 9.01], [2.72, 3.31, 9.8], [0.23, 15.0, 9.89], [0.66, 7.94, 10.42], [2.19, 16.36, 10.42], [4.37, 10.05, 10.78], [3.65, 5.22, 10.97], [2.76, 12.34, 11.01], [0.92, 1.87, 11.18], [3.71, 14.77, 11.99], [0.12, 4.32, 12.14], [0.95, 11.47, 12.37], [1.63, 6.55, 12.54], [4.86, 0.36, 12.8], [3.24, 8.73, 12.8], [3.06, 1.87, 13.41], [5.28, 13.22, 13.68], [1.75, 14.67, 14.13], [2.34, 10.5, 14.18], [5.04, 7.9, 14.21], [4.45, 3.73, 14.25], [2.58, 5.19, 14.7], [0.36, 16.54, 14.97], [0.54, 9.68, 15.59], [2.16, 1.31, 15.59], [4.33, 11.86, 15.84], [3.65, 6.94, 16.01], [2.82, 14.09, 16.24], [1.07, 3.67, 16.38], [3.77, 16.48, 17.12], [0.12, 6.06, 17.26], [0.95, 13.21, 17.49], [1.63, 8.29, 17.65], [4.86, 2.1, 17.91], [3.24, 10.47, 17.91], [3.06, 3.61, 18.52], [5.28, 14.96, 18.79], [1.75, 16.42, 19.25], [2.34, 12.24, 19.29], [5.04, 9.65, 19.32], [4.45, 5.48, 19.36], [2.58, 6.93, 19.81], [0.36, 1.54, 20.08], [0.54, 11.42, 20.7], [2.16, 3.05, 20.7], [4.33, 13.6, 20.95], [3.65, 8.68, 21.12], [2.82, 15.83, 21.35], [1.07, 5.41, 21.49], [3.77, 1.48, 22.23], [0.12, 7.81, 22.37], [0.95, 14.95, 22.6], [1.63, 10.03, 22.77], [4.86, 3.84, 23.02], [3.24, 12.21, 23.02], [3.06, 5.36, 23.63], [5.28, 16.7, 23.91], [1.75, 1.42, 24.36], [2.34, 13.99, 24.4], [5.04, 11.39, 24.43], [4.45, 7.22, 24.47], [2.58, 8.68, 24.92], [0.36, 3.28, 25.2], [0.54, 13.16, 25.81], [2.16, 4.79, 25.81], [4.33, 15.34, 26.06], [3.65, 10.43, 26.23], [2.83, 0.84, 26.46], [0.99, 7.1, 26.61], [3.73, 3.23, 27.38], [0.12, 9.54, 27.46], [0.94, 16.7, 27.7], [1.62, 11.78, 27.89], [4.73, 5.57, 28.27], [3.25, 13.98, 28.1], [2.87, 7.02, 28.73], [5.36, 1.72, 29.05], [1.81, 3.28, 29.64], [2.39, 15.82, 29.46], [5.1, 13.19, 29.42], [4.24, 8.97, 29.41], [2.48, 10.45, 30.2], [0.01, 4.72, 30.59], [0.61, 15.0, 30.89], [2.12, 6.57, 31.12], [3.81, 0.93, 31.06], [3.65, 12.41, 31.22], [5.03, 7.47, 31.34], [0.47, 10.68, 33.41], [3.46, 9.21, 44.72], [4.7, 7.28, 43.88], [5.37, 10.06, 43.47], [2.71, 11.04, 43.27], [2.1, 8.29, 42.91], [0.75, 11.97, 42.12], [4.61, 8.33, 41.38], [4.14, 11.14, 40.85], [1.42, 10.05, 40.69], [1.95, 7.29, 40.17], [3.41, 9.21, 39.47], [4.87, 7.3, 38.81], [5.42, 10.08, 38.27], [2.72, 11.13, 38.06], [2.19, 8.31, 37.52], [0.72, 11.99, 36.94], [4.89, 8.37, 36.17], [4.3, 11.03, 35.56], [1.67, 10.06, 35.45], [0.85, 6.82, 33.77], [2.79, 7.83, 34.98], [3.57, 6.15, 33.0], [4.36, 8.86, 33.46], [2.83, 11.13, 33.17], [1.73, 8.92, 31.99], [3.46, 3.63, 44.72], [4.7, 1.7, 43.88], [5.37, 4.48, 43.47], [2.71, 5.46, 43.27], [2.1, 2.71, 42.91], [0.75, 6.39, 42.12], [4.61, 2.75, 41.38], [4.14, 5.56, 40.85], [1.42, 4.47, 40.69], [1.95, 1.71, 40.17], [3.41, 3.63, 39.47], [4.87, 1.72, 38.81], [5.42, 4.5, 38.27], [2.72, 5.55, 38.06], [2.19, 2.77, 37.45], [0.71, 6.39, 36.96], [4.65, 2.88, 36.13], [4.11, 5.66, 35.62], [1.43, 4.63, 35.45], [1.6, 1.91, 34.55], [3.33, 3.69, 34.22], [4.43, 1.68, 33.49], [0.36, 4.11, 32.95], [3.2, 3.68, 31.67], [1.08, 1.73, 31.52], [3.46, 14.79, 44.72], [4.7, 12.86, 43.88], [5.37, 15.64, 43.47], [2.71, 16.62, 43.27], [2.1, 13.87, 42.91], [0.75, 0.81, 42.12], [4.61, 13.91, 41.38], [4.14, -0.02, 40.85], [1.42, 15.63, 40.69], [1.95, 12.87, 40.17], [3.41, 14.79, 39.47], [4.87, 12.88, 38.81], [5.42, 15.66, 38.27], [2.72, -0.03, 38.06], [2.17, 13.94, 37.57], [0.7, 0.92, 36.81], [4.64, 13.88, 36.16], [4.04, 0.04, 35.66], [1.32, 15.7, 35.5], [1.9, 12.94, 35.01], [3.37, 14.81, 34.34], [4.93, 12.9, 33.33], [5.21, 15.88, 32.96], [2.4, 16.56, 32.95], [2.02, 13.75, 32.34]], "largest_force_eV_per_A": 0.057}, "notes_on_the_results": {"warnings": ["MgAs₄'s bare levels, and so the dipole, are those of its partly filled plane, and may be far from a real surface's. So may the line-up, where the crystals hardly bond.", "The joined cell has rearranged, moving an atom of Mg in MgAs₄ by 2.1 Å and an atom of Pd in Pd₄Se by 2.2 Å, and another search could end elsewhere.", "The crystals have begun to react or mix, and the values include that. These atoms have lost at least half of their shortest bonds to their own crystal, and are bonded to the other: 1 As of MgAs₄ (from As to Pd).", "Alone, the slab of MgAs₄ has rearranged, moving an atom of As by 1.4 Å. Its bare levels are that slab's, and the work is measured against it."]}, "run_times": ["structure search with the learned potential PET-MAD and D3 (175 atoms): 645 s on 16 vCPUs (Intel Xeon).", "r²SCAN+rVV10 potentials and edges of a bulk crystal in our DFT code (20 atoms): 9 s on 16 vCPUs (AMD EPYC).", "HSE06 band edges of a bulk crystal in our DFT code (20 atoms): 27 s on 16 vCPUs (AMD EPYC).", "r²SCAN+rVV10 relaxation of a slab in our DFT code, 7 runs (75 to 175 atoms): 220 to 4,046 s each on 16 vCPUs (AMD EPYC, Intel Xeon).", "r²SCAN+rVV10 single point of a slab in our DFT code, 7 runs (75 to 175 atoms): 89 to 736 s each on 16 vCPUs (AMD EPYC, Intel Xeon)."]}